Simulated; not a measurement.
{"material": "R-3m PtCoO₂(01-12) on F-43m SiGe(110)", "family": "metals on semiconductors and insulators", "design": {"substrate": "SiGe", "film": "PtCoO2", "fit": 1}, "method": "One abrupt interface between two stoichiometric slabs in vacuum, at 0 K, with the film strained to the substrate. Indices are on the axes of each space group's standard setting. Each crystal was relaxed beforehand in r²SCAN+rVV10 in VASP. The learned potential PET-MAD ranked its faces and endings, and with D3 chose the arrangement, and but for magnetic metals and some other magnets set the film's thinning and inner displacements and each slab's far face, which DFT holds as they are. r²SCAN+rVV10 in our DFT code (PAW, 480 eV, dipole correction) relaxed up to 6 Å on each side of the interface, and the same atoms of each slab alone, for up to three pairs of endings. The values are those of the pair with the highest work of separation less the cost of its two cuts, which is the potential's less what the bare slabs gain in DFT. Band edges are those of the unstrained bulk crystals in HSE06, plus any spin–orbit shift from r²SCAN in VASP, lined up by the atoms' potentials in each slab's middle, and followed to the interface along any field there.", "check_against_measurements": {"summary": "The barriers were compared with published measurements on 249 pairs, whatever face was measured and with a pair's two barriers related by its measured gap, and were 0.45 eV off for electrons and 0.53 for holes (root mean square), with the largest misses on wide gaps. Their differences between two substrates under one metal beat predicting none, though for electrons only narrowly without the gaps of over 5 eV, but those between two metals on one substrate didn't: they were 0.44 eV off against 0.38, though 70% of those measured at 0.2 eV or more had the right sign. The works were compared with those of 62 pairs, mostly from liquid drops on ceramics or glass and then raised by 28% (the median by which the solid metals' calculated surface energies exceed their liquids' measured surface tensions), and were 0.76 J/m² too high on average, most of all on nitrides, SiC and diamond, and their differences were worse than predicting none (1.04 against 0.54 J/m²). The dipole is unchecked. Where two metals' barriers were calculated to differ by 0.65 eV or more, the measured difference was typically a third of that, so a ranking of metals is the calculation's, and may not hold in real contacts. The 25 electron barriers that were calculated at 0.6 eV or less, with 1.5 eV or more for holes, were 0.5 eV too low on average. About a fifth of the library was added after this comparison: most of its magnets, ordered alloys and semimetals, every crystal of over 24 atoms, and those with Pr, Nd or a noble gas. Eleven electron barriers with those metals, seven of them Cr's, were then 0.77 eV off, or 0.43 without Cr on BN, which was 2.2 eV too low. Three more were stopped unfinished.", "properties": {"electron barrier": {"bar": "missed, with an error in a change of substrate of 0.63 eV, against a bar of 0.40 and 1.31 for predicting no change", "least_change_taken_as_resolved": "0.65 eV"}, "hole barrier": {"bar": "missed, with an error in a change of substrate of 0.80 eV, against a bar of 0.40 and 1.71 for predicting no change", "least_change_taken_as_resolved": "0.8 eV"}}, "failed": {"a barrier's change between two metals on one substrate": "an error of 0.44 eV, against a bar of 0.40 and 0.38 for predicting no change", "work of separation": "an error in a change of 1.04 J/m², against a bar of 0.45 and 0.54 for predicting no change"}}, "warnings": ["Nothing tests how far the two crystals would react in time, or whether this interface could be grown. Other faces, endings or oxygen contents can give very different values."], "caution": "Some of these results are doubtful; see the notes after them.", "substrate": {"formula": "SiGe", "space_group": "F-43m", "lattice_lengths_A": [5.53, 5.53, 5.53], "face": "(110)", "cells_in_the_ending": 1, "outer_planes_before_relaxing": "SiGe, SiGe at 2.0 Å", "on_the_relaxed_bare_face": "each element's outermost atom lies at a depth of 0.0 Å for Ge and 0.8 Å for Si", "hse06_gap_eV": 1.01, "r2scan_rvv10_gap_without_spin_orbit_coupling_eV": 0.72, "spin_orbit_coupling_included": true, "bare_ionisation_energy_eV": 5.2, "bare_electron_affinity_eV": 4.2}, "film": {"formula": "PtCoO2", "space_group": "R-3m", "lattice_lengths_A": [2.815, 2.815, 17.819], "face": "(01-12)", "cells_in_the_ending": 1, "outer_planes_before_relaxing": "O, PtCo at 0.5 Å, O at 1.1 Å, O at 2.4 Å", "on_the_relaxed_bare_face": "each element's outermost atom lies at a depth of 0.0 Å for O, 0.6 Å for Co and 0.7 Å for Pt", "note": "The lattice lengths are the unstrained crystal's, and the bare levels the strained film's.", "bare_work_function_eV": 5.3}, "fit": "4 cells of PtCoO₂(01-12) on 3 of SiGe(110), with [2-1-10] along [001], in 64.9 Å² and 158 atoms; the film is strained by −1.8% and −4.8% in the plane and +3.3% along its normal", "values": {"electron_barrier_eV": 0.74, "hole_barrier_eV": 0.26, "work_of_separation_J_per_m2": 2.05, "shortest_distance_across_A": 1.73, "interface_dipole_eV": 0.36}, "standard_errors": {}, "definitions": {"electron_barrier_eV": "The substrate's conduction edge less the Fermi level.", "hole_barrier_eV": "The Fermi level less the substrate's valence edge.", "work_of_separation_J_per_m2": "The energy to part the interface into two relaxed slabs, with the film still strained.", "shortest_distance_across_A": "The shortest distance between an atom of the substrate and one of the film.", "interface_dipole_eV": "How far joining raises the film's levels against the substrate's, from where a common vacuum level puts them."}, "search": ["the learned potential PET-MAD, with D3's dispersion, relaxed 32 placings, and has a work of separation of 2.09 J/m² for this one", "SiGe ends, before relaxing and in one cell of its face, in SiGe, SiGe at 2.0 Å", "PtCoO₂ ends, before relaxing and in one cell of its face, in O, PtCo at 0.5 Å, O at 1.1 Å, O at 2.4 Å", "the far face of SiGe, away from the interface, is capped with hydrogen, which the count of atoms includes"], "other_endings": [], "bonding": "shortest distance across 1.73 Å (O–Si, the film's atom first); contacts within 1.17 times their covalent radii and 0.7 Å of both atoms' shortest: O–Si 1.5 per nm² at 1.73 Å, O–Ge 1.5 per nm² at 1.94 Å, Co–Si 1.5 per nm² at 2.31 Å, Pt–Si 1.5 per nm² at 2.34 Å, Co–Ge 1.5 per nm² at 2.42 Å, Pt–Ge 1.5 per nm² at 2.46 Å", "structure": {"cell_A": [[0.0, 5.53, 0.0], [-11.732, 0.0, 0.0], [0.0, 0.0, 50.4]], "symbols": "Ge Si Ge Si Ge Si Ge Si Ge Si Ge Si Ge Si Ge Si Ge Si Ge Si Ge Si Ge Si H H Ge Si Ge Si Ge Si Ge Si Ge Si Ge Si Ge Si Ge Si Ge Si Ge Si Ge Si Ge Si H H Ge Si Ge Si Ge Si Ge Si Ge Si Ge Si Ge Si Ge Si Ge Si Ge Si Ge Si Ge Si H H O Co Pt O O Co Pt O O Co Pt O O Co Pt O O Co Pt O O Co Pt O O Co Pt O O Co Pt O O Co Pt O O Co Pt O O Co Pt O O Co Pt O O Co Pt O O Co Pt O O Co Pt O O Co Pt O O Co Pt O O Co Pt O O Co Pt O O Co Pt O", "substrate_atoms": 78, "positions_from_the_learned_potential_A": [[-5.86, 2.75, 8.83], [-3.9, 1.4, 8.81], [-7.81, 0.0, 10.75], [-5.86, 4.15, 10.75], [-5.86, 2.77, 12.7], [-7.82, 1.38, 12.7], [-7.82, 0.0, 14.66], [-5.87, 4.15, 14.66], [-5.87, 2.77, 16.61], [-7.82, 1.38, 16.61], [-7.82, 5.53, 18.57], [-5.87, 4.15, 18.57], [-5.87, 2.77, 20.52], [-7.82, 1.38, 20.52], [-7.82, 0.0, 22.48], [-5.87, 4.15, 22.48], [-5.87, 2.77, 24.43], [-7.82, 1.38, 24.43], [-7.82, 5.53, 26.39], [-5.88, 4.14, 26.4], [-5.86, 2.69, 28.3], [-7.83, 1.36, 28.37], [-7.89, 5.4, 30.2], [-5.87, 4.17, 30.14], [-5.86, 3.64, 7.58], [-3.9, 0.52, 7.61], [-1.95, 2.75, 8.83], [-11.72, 1.4, 8.81], [-3.9, 0.0, 10.75], [-1.95, 4.15, 10.75], [-1.95, 2.77, 12.7], [-3.91, 1.38, 12.7], [-3.91, 0.0, 14.66], [-1.96, 4.15, 14.66], [-1.96, 2.77, 16.61], [-3.91, 1.38, 16.61], [-3.91, 5.53, 18.57], [-1.96, 4.15, 18.57], [-1.96, 2.77, 20.52], [-3.91, 1.38, 20.52], [-3.91, 0.0, 22.48], [-1.96, 4.15, 22.48], [-1.96, 2.77, 24.43], [-3.91, 1.38, 24.43], [-3.91, 5.52, 26.38], [-1.96, 4.14, 26.41], [-1.97, 2.78, 28.4], [-3.9, 1.39, 28.31], [-3.95, 0.02, 30.23], [-2.04, 4.23, 30.32], [-1.95, 3.64, 7.58], [-11.72, 0.52, 7.61], [-9.77, 2.75, 8.83], [-7.81, 1.4, 8.81], [-11.72, 0.0, 10.75], [-9.77, 4.15, 10.75], [-9.77, 2.77, 12.7], [-11.73, 1.38, 12.7], [0.0, 0.0, 14.66], [-9.78, 4.15, 14.66], [-9.78, 2.77, 16.61], [0.0, 1.38, 16.61], [0.0, 5.53, 18.57], [-9.78, 4.15, 18.57], [-9.78, 2.77, 20.52], [0.0, 1.38, 20.52], [0.0, 0.0, 22.48], [-9.78, 4.15, 22.48], [-9.78, 2.77, 24.43], [0.0, 1.38, 24.43], [-0.01, 0.0, 26.38], [-9.77, 4.15, 26.4], [-9.76, 2.76, 28.35], [-0.0, 1.47, 28.26], [-0.01, 5.44, 30.0], [-9.8, 4.09, 30.32], [-9.77, 3.64, 7.58], [-7.81, 0.52, 7.61], [-4.22, 0.64, 42.82], [-3.21, 4.79, 42.19], [-6.04, 0.65, 42.14], [-2.07, 0.64, 41.6], [-3.71, 4.79, 40.4], [-2.63, 0.65, 39.8], [-5.56, 4.79, 39.75], [-1.56, 4.79, 39.17], [-3.2, 0.65, 37.98], [-2.12, 4.79, 37.38], [-5.06, 0.65, 37.38], [-1.04, 0.64, 36.76], [-2.69, 4.76, 35.58], [-1.62, 0.6, 34.95], [-4.56, 4.8, 34.99], [-6.4, 4.83, 34.35], [-2.2, 0.52, 33.14], [-7.0, 4.95, 32.48], [-4.08, 0.69, 32.57], [-5.93, 0.8, 31.91], [-10.09, 0.64, 42.82], [-9.07, 4.79, 42.19], [-0.17, 0.65, 42.14], [-7.93, 0.64, 41.6], [-9.57, 4.79, 40.4], [-8.49, 0.65, 39.8], [-11.43, 4.79, 39.75], [-7.42, 4.79, 39.17], [-9.07, 0.65, 37.98], [-7.99, 4.79, 37.38], [-10.92, 0.65, 37.38], [-6.91, 0.65, 36.77], [-8.55, 4.83, 35.58], [-7.47, 0.69, 34.97], [-10.42, 4.78, 35.0], [-0.53, 4.75, 34.36], [-8.05, 0.75, 33.19], [-1.14, 4.63, 32.47], [-9.92, 0.64, 32.6], [-0.05, 0.54, 31.8], [-4.22, 3.41, 42.82], [-3.21, 2.03, 42.19], [-6.04, 3.41, 42.14], [-2.07, 3.41, 41.6], [-3.71, 2.03, 40.4], [-2.63, 3.41, 39.8], [-5.56, 2.03, 39.75], [-1.56, 2.03, 39.17], [-3.2, 3.41, 37.98], [-2.12, 2.03, 37.38], [-5.06, 3.41, 37.38], [-1.04, 3.41, 36.77], [-2.7, 1.99, 35.58], [-1.61, 3.37, 34.97], [-4.56, 2.04, 34.97], [-6.41, 2.09, 34.34], [-2.19, 3.3, 33.2], [-6.99, 2.13, 32.52], [-4.02, 3.41, 32.56], [-5.91, 3.52, 31.73], [-10.09, 3.41, 42.82], [-9.07, 2.03, 42.19], [-0.17, 3.41, 42.14], [-7.93, 3.41, 41.6], [-9.57, 2.03, 40.4], [-8.49, 3.41, 39.8], [-11.43, 2.03, 39.75], [-7.42, 2.03, 39.17], [-9.07, 3.41, 37.98], [-7.99, 2.03, 37.38], [-10.92, 3.41, 37.38], [-6.91, 3.42, 36.75], [-8.57, 2.07, 35.58], [-7.49, 3.46, 34.94], [-10.42, 2.03, 34.96], [-0.54, 1.98, 34.34], [-8.07, 3.53, 33.12], [-1.12, 1.91, 32.53], [-9.95, 3.36, 32.51], [-0.09, 3.24, 31.85]], "relaxed_positions_A": [[-5.86, 2.75, 8.83], [-3.9, 1.4, 8.81], [-7.81, 0.0, 10.75], [-5.86, 4.15, 10.75], [-5.86, 2.77, 12.7], [-7.82, 1.38, 12.7], [-7.82, 0.0, 14.66], [-5.87, 4.15, 14.66], [-5.87, 2.77, 16.61], [-7.82, 1.38, 16.61], [-7.82, 5.53, 18.57], [-5.87, 4.15, 18.57], [-5.87, 2.77, 20.52], [-7.82, 1.38, 20.52], [-7.82, 0.0, 22.48], [-5.87, 4.15, 22.48], [-5.87, 2.77, 24.43], [-7.82, 1.38, 24.43], [-7.81, 5.54, 26.39], [-5.86, 4.15, 26.39], [-5.84, 2.69, 28.28], [-7.81, 1.36, 28.37], [-7.86, 5.39, 30.21], [-5.85, 4.15, 30.11], [-5.86, 3.64, 7.58], [-3.9, 0.52, 7.61], [-1.95, 2.75, 8.83], [-11.72, 1.4, 8.81], [-3.9, 0.0, 10.75], [-1.95, 4.15, 10.75], [-1.95, 2.77, 12.7], [-3.91, 1.38, 12.7], [-3.91, 0.0, 14.66], [-1.96, 4.15, 14.66], [-1.96, 2.77, 16.61], [-3.91, 1.38, 16.61], [-3.91, 5.53, 18.57], [-1.96, 4.15, 18.57], [-1.96, 2.77, 20.52], [-3.91, 1.38, 20.52], [-3.91, 0.0, 22.48], [-1.96, 4.15, 22.48], [-1.96, 2.77, 24.43], [-3.91, 1.38, 24.43], [-3.89, 5.51, 26.38], [-1.95, 4.14, 26.41], [-1.95, 2.79, 28.4], [-3.88, 1.4, 28.3], [-3.93, 0.01, 30.21], [-1.98, 4.27, 30.29], [-1.95, 3.64, 7.58], [-11.72, 0.52, 7.61], [-9.77, 2.75, 8.83], [-7.81, 1.4, 8.81], [-11.72, 0.0, 10.75], [-9.77, 4.15, 10.75], [-9.77, 2.77, 12.7], [-11.73, 1.38, 12.7], [0.0, 0.0, 14.66], [-9.78, 4.15, 14.66], [-9.78, 2.77, 16.61], [0.0, 1.38, 16.61], [0.0, 5.53, 18.57], [-9.78, 4.15, 18.57], [-9.78, 2.77, 20.52], [0.0, 1.38, 20.52], [0.0, 0.0, 22.48], [-9.78, 4.15, 22.48], [-9.78, 2.77, 24.43], [0.0, 1.38, 24.43], [0.0, -0.01, 26.37], [-9.75, 4.16, 26.39], [-9.73, 2.76, 28.33], [0.04, 1.49, 28.24], [0.03, 5.45, 29.96], [-9.78, 4.1, 30.3], [-9.77, 3.64, 7.58], [-7.81, 0.52, 7.61], [-4.26, 0.64, 42.84], [-3.25, 4.78, 42.21], [-6.08, 0.64, 42.16], [-2.1, 0.64, 41.62], [-3.74, 4.79, 40.42], [-2.66, 0.64, 39.82], [-5.6, 4.79, 39.77], [-1.6, 4.79, 39.19], [-3.24, 0.64, 38.0], [-2.16, 4.79, 37.39], [-5.09, 0.64, 37.39], [-1.08, 0.64, 36.78], [-2.72, 4.75, 35.59], [-1.64, 0.58, 34.95], [-4.58, 4.79, 35.01], [-6.42, 4.83, 34.36], [-2.21, 0.51, 33.14], [-7.03, 4.97, 32.44], [-4.1, 0.68, 32.58], [-5.94, 0.82, 31.91], [-10.13, 0.64, 42.84], [-9.11, 4.78, 42.21], [-0.21, 0.64, 42.16], [-7.97, 0.64, 41.62], [-9.61, 4.79, 40.42], [-8.53, 0.64, 39.82], [-11.47, 4.79, 39.77], [-7.46, 4.79, 39.19], [-9.1, 0.64, 38.0], [-8.02, 4.79, 37.39], [-10.96, 0.64, 37.39], [-6.95, 0.65, 36.78], [-8.58, 4.83, 35.59], [-7.5, 0.69, 34.97], [-10.45, 4.78, 35.02], [-0.55, 4.74, 34.37], [-8.07, 0.75, 33.19], [-1.17, 4.61, 32.43], [-9.94, 0.64, 32.59], [-0.06, 0.53, 31.8], [-4.26, 3.4, 42.84], [-3.25, 2.02, 42.21], [-6.08, 3.4, 42.16], [-2.1, 3.4, 41.62], [-3.74, 2.02, 40.42], [-2.66, 3.4, 39.82], [-5.6, 2.02, 39.77], [-1.6, 2.02, 39.19], [-3.24, 3.4, 38.0], [-2.16, 2.02, 37.39], [-5.09, 3.41, 37.39], [-1.08, 3.4, 36.78], [-2.72, 1.98, 35.59], [-1.63, 3.36, 34.97], [-4.58, 2.03, 34.98], [-6.43, 2.09, 34.34], [-2.21, 3.29, 33.19], [-7.02, 2.13, 32.51], [-4.05, 3.4, 32.55], [-5.92, 3.52, 31.72], [-10.13, 3.4, 42.84], [-9.11, 2.02, 42.21], [-0.21, 3.4, 42.16], [-7.97, 3.4, 41.62], [-9.61, 2.02, 40.42], [-8.53, 3.4, 39.82], [-11.47, 2.02, 39.77], [-7.46, 2.02, 39.19], [-9.1, 3.4, 38.0], [-8.02, 2.02, 37.39], [-10.96, 3.41, 37.39], [-6.95, 3.41, 36.77], [-8.59, 2.06, 35.58], [-7.51, 3.46, 34.95], [-10.45, 2.02, 34.97], [-0.57, 1.96, 34.34], [-8.09, 3.53, 33.11], [-1.14, 1.9, 32.53], [-9.98, 3.37, 32.52], [-0.1, 3.22, 31.86]], "largest_force_eV_per_A": 0.037}, "notes_on_the_results": {"known_limit": "Against measurements of liquid metals on crystals with a gap, this method's works of separation did worse than predicting no change. They are those of ideal, clean faces, and can be many times the measured ones, above all on diamond, SiC and nitrides. Our DFT code often warns that a k-mesh, which is shifted off Γ, lacks the crystal's symmetry. For 107 bulk crystals with that warning, the HSE06 gaps were within 0.1 eV of VASP's. Its effect on the slabs is untested. ", "warnings": ["Alone, the slab of SiGe has states deep in its gap, as a face that isn't fully reconstructed does. Its bare levels, the dipole and the work may therefore be far from a real surface's, and so may the line-up where the crystals hardly bond."]}, "run_times": ["structure search with the learned potential PET-MAD and D3 (158 atoms): 305 s on 16 vCPUs (AMD EPYC).", "r²SCAN+rVV10 potentials and edges of a bulk crystal in our DFT code (2 atoms): 3 s on 16 vCPUs (AMD EPYC).", "HSE06 band edges of a bulk crystal in our DFT code (2 atoms): 4 s on 16 vCPUs (AMD EPYC).", "r²SCAN+rVV10 relaxation of a slab in our DFT code, 3 runs (78 to 158 atoms): 81 to 424 s each on 16 vCPUs (AMD EPYC).", "r²SCAN+rVV10 single point of a slab in our DFT code (158 atoms): 216 s on 60 vCPUs (AMD EPYC).", "r²SCAN+rVV10 single point of a slab in our DFT code, 2 runs (78 to 80 atoms): 88 to 244 s each on 16 vCPUs (AMD EPYC, Intel Xeon)."]}